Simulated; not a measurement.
{"formula": "K2Ca2PoO6", "space_group": "C2/m", "property": "band gap", "method": {"name": "HSE06, without phonons or spin–orbit coupling, but for the values that name the coupling", "program": "dft", "known_error": "In our tests on 150 semiconductors to which it gave 1 to 4 eV, HSE06 missed the measured gap by 0.3 eV on average, and was up to about 1 eV too narrow in ionic ones."}, "notes": ["The change that spin–orbit coupling makes to the gap is from HSE06 made self-consistent with it.", "Coordinates of k are in the reciprocal axes of the conventional cell.", "The remaining notes are on the crystal's structure and ground state.", "Nearly all the compounds of Po from which the hull is built are copies of like elements' compounds, so a missing competing phase is likelier than usual."], "values": {"band_gap_eV": 3.21, "gap_type": "indirect", "valence_top_at": "zone-boundary point k = (0, 1, 0)", "conduction_bottom_at": "Γ", "least_direct_gap_eV": 3.45, "least_direct_gap_at": "Γ", "band_gap_with_spin_orbit_eV": 3.25, "least_direct_gap_with_spin_orbit_eV": 3.48}, "structure": {"cell": {"a": 5.966, "b": 10.053, "c": 6.587, "beta": 108.15}, "sites": [["K", "4g", 0, 0.1742, 0], ["Ca", "4h", 0, 0.3365, 0.5], ["Po", "2c", 0, 0, 0.5], ["O", "4i", 0.2259, 0, 0.3183], ["O", "8j", 0.2065, 0.1507, 0.6797]], "relaxed_in": "r²SCAN", "starting_structure": "a guess, made by putting other elements into another crystal's structure, with its cell estimated from like compounds, by learned potentials and a fit to DFT's volumes"}, "ground_state": {"method": "r²SCAN", "program": "dft", "energy_above_hull_meV_per_atom": 0, "band_gap_eV": 2.13, "band_gap_with_spin_orbit_eV": 2.16, "magnetic_order": "none"}, "run_times": {"this_property": ["HSE06 single point with band energies, 2 runs (11 atoms): 8 s (3×3×3 k-mesh, bands at 1 k-point) and 26 s (48 k-points, bands at 3 k-points) on 16 vCPUs (Intel Xeon).", "HSE06+SOC single point with band energies (11 atoms, 3×3×3 k-mesh, bands at 1 k-point): 2.2 min on 16 vCPUs (Intel Xeon).", "Together these used 44 vCPU-minutes."]}}